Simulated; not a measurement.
{"material": "Fm-3m PbS(100) on I-42d CdSnAs₂(100)", "family": "junctions of semiconductors and insulators", "design": {"substrate": "CdSnAs2", "film": "PbS", "fit": 1}, "method": "One abrupt interface between two stoichiometric slabs in vacuum, at 0 K, with the film strained to the substrate. Indices are on the axes of each space group's standard setting. Each crystal was relaxed beforehand in r²SCAN+rVV10 in VASP. The learned potential PET-MAD ranked its faces and endings, and with D3 chose the arrangement, and but for magnetic metals and some other magnets set the film's thinning and inner displacements and each slab's far face, which DFT holds as they are. r²SCAN+rVV10 in our DFT code (PAW, 480 eV, dipole correction) relaxed up to 6 Å on each side of the interface, and the same atoms of each slab alone, for up to three pairs of endings. The values are those of the pair with the highest work of separation less the cost of its two cuts, which is the potential's. Band edges are those of the unstrained bulk crystals in HSE06, plus any spin–orbit shift, lined up by the atoms' potentials in each slab's middle, and followed to the interface along any field there. The spin–orbit shifts of CdSnAs₂ and PbS are HSE06's own, on that build. They're how far the whole zone's edges move, against the mean potential, when the coupling is turned on.", "check_against_measurements": {"summary": "The valence offsets were compared with published measurements on 103 pairs, whatever face was measured, and the conduction offsets on 40, many of them derived from measured gaps. They were 0.91 and 0.93 eV off (root mean square). Half of the valence offsets were within 0.38 eV, but 19 missed by over 1 eV, and the worst by 3.9 eV. Sorted afterwards, those with a face that is said to be made neutral by a partly filled plane, or with a warning of a field, did no better than predicting no change, and those with a gap of over 6 eV were about 1.2 eV off. The work and the dipole are unchecked. About a fifth of the library was added after this comparison: most of its magnets, ordered alloys and semimetals, every crystal of over 24 atoms, and those with Pr, Nd or a noble gas.", "properties": {"valence offset": {"bar": "missed, with a mean error in a change of 0.92 eV, against a bar of 0.35 and 1.76 for predicting no change", "least_change_taken_as_resolved": "0.95 eV"}, "conduction offset": {"bar": "missed, with a mean error in a change of 0.70 eV, against a bar of 0.35 and 1.42 for predicting no change", "least_change_taken_as_resolved": "0.95 eV"}}}, "known_limit": "Our DFT code often warns that a k-mesh, which is shifted off Γ, lacks the crystal's symmetry. For 107 bulk crystals with that warning, the HSE06 gaps were within 0.1 eV of VASP's. Its effect on the slabs is untested.", "warnings": ["Nothing tests how far the two crystals would react in time, or whether this interface could be grown. Other faces, endings or oxygen contents can give very different values."], "caution": "Some of these results are doubtful; see the notes after them.", "substrate": {"formula": "CdSnAs2", "space_group": "I-42d", "lattice_lengths_A": [6.121, 6.121, 11.989], "face": "(100)", "cells_in_the_ending": 1, "outer_planes_before_relaxing": "As₂, Cd₂Sn₂ at 1.5 Å (the cut goes through a plane of As₄, and leaves it partly filled, with As₂)", "on_the_relaxed_bare_face": "each element's outermost atom lies at a depth of 0.0 Å for As, 1.6 Å for Sn and 1.8 Å for Cd", "hse06_gap_eV": 0.18, "r2scan_rvv10_gap_without_spin_orbit_coupling_eV": 0.05, "spin_orbit_coupling_included": true, "bare_ionisation_energy_eV": null, "bare_electron_affinity_eV": null}, "film": {"formula": "PbS", "space_group": "Fm-3m", "lattice_lengths_A": [5.944, 5.944, 5.944], "face": "(100)", "cells_in_the_ending": 1, "outer_planes_before_relaxing": "PbS, PbS at 3.0 Å", "on_the_relaxed_bare_face": "each element's outermost atom lies at a depth of 0.0 Å for Pb and 0.0 Å for S", "note": "The lattice lengths are the unstrained crystal's, and the bare levels the strained film's.", "hse06_gap_eV": 0.3, "r2scan_rvv10_gap_without_spin_orbit_coupling_eV": 0.59, "spin_orbit_coupling_included": true, "bare_ionisation_energy_eV": 4.53, "bare_electron_affinity_eV": 4.23}, "fit": "4 cells of PbS(100) on 1 of CdSnAs₂(100), with [001] along [010], in 73.4 Å² and 128 atoms; the film is strained by +3.0% and +0.8% in the plane and −0.4% along its normal", "values": {"valence_offset_eV": null, "conduction_offset_eV": null, "work_of_separation_J_per_m2": 0.27, "shortest_distance_across_A": 3.04, "interface_dipole_eV": null, "alignment": null}, "standard_errors": {"valence_offset_eV": null, "conduction_offset_eV": null, "interface_dipole_eV": null}, "definitions": {"valence_offset_eV": "The film's valence edge less the substrate's.", "conduction_offset_eV": "The film's conduction edge less the substrate's.", "work_of_separation_J_per_m2": "The energy to part the interface into two relaxed slabs, with the film still strained.", "shortest_distance_across_A": "The shortest distance between an atom of the substrate and one of the film.", "interface_dipole_eV": "How far joining raises the film's levels against the substrate's, from where a common vacuum level puts them.", "standard_errors": "Rough allowances for tied endings, a field in a slab, charge in r²SCAN's bands or a semimetal's gap on the k-mesh. They aren't statistical, and leave out the method's own error."}, "search": ["the learned potential PET-MAD, with D3's dispersion, relaxed 32 placings, and has a work of separation of 0.32 J/m² for this one", "CdSnAs₂ ends, before relaxing and in one cell of its face, in As₂, Cd₂Sn₂ at 1.5 Å (the cut goes through a plane of As₄, and leaves it partly filled, with As₂)", "PbS ends, before relaxing and in one cell of its face, in PbS, PbS at 3.0 Å"], "other_endings": [], "bonding": "shortest distance across 3.04 Å (Pb–As, the film's atom first); contacts within 1.17 times their covalent radii and 0.7 Å of both atoms' shortest: Pb–As 2.7 per nm² at 3.04–3.10 Å", "structure": {"cell_A": [[6.121, 0.0, 0.0], [0.0, 11.989, 0.0], [0.0, 0.0, 61.44]], "symbols": "As As Cd Cd Sn Sn As As As As Cd Cd Sn Sn As As As As Cd Cd Sn Sn As As As As Cd Cd Sn Sn As As As As Cd Cd Sn Sn As As As As Cd Cd Sn Sn As As As As Cd Cd Sn Sn As As As As Cd Cd Sn Sn As As Pb S Pb S Pb S Pb S Pb S Pb S Pb S Pb S Pb S Pb S Pb S Pb S Pb S Pb S Pb S Pb S Pb S Pb S Pb S Pb S Pb S Pb S Pb S Pb S Pb S Pb S Pb S Pb S Pb S Pb S Pb S Pb S", "substrate_atoms": 64, "positions_from_the_learned_potential_A": [[5.05, 0.55, 6.78], [0.71, 10.83, 6.9], [5.69, 2.39, 8.55], [3.65, 6.8, 8.76], [5.61, 8.91, 8.4], [2.97, 11.75, 8.36], [4.46, 10.51, 10.13], [1.38, 7.63, 9.79], [1.67, 1.54, 9.83], [4.61, 4.51, 9.78], [2.96, 8.92, 11.48], [0.07, 0.07, 11.38], [3.08, 3.05, 11.39], [0.05, 5.99, 11.36], [1.53, 4.5, 12.9], [4.56, 1.5, 12.93], [4.62, 7.49, 12.93], [1.53, 10.49, 12.96], [6.12, 3.0, 14.46], [3.06, 5.99, 14.46], [6.12, 8.99, 14.46], [3.06, 0.0, 14.46], [4.59, 10.49, 15.96], [1.5, 7.49, 15.99], [1.56, 1.5, 15.99], [4.59, 4.5, 16.02], [3.06, 8.99, 17.52], [6.12, 0.0, 17.52], [3.06, 3.0, 17.52], [6.12, 5.99, 17.52], [1.53, 4.5, 19.02], [4.56, 1.5, 19.05], [4.62, 7.49, 19.05], [1.53, 10.49, 19.08], [6.12, 3.0, 20.58], [3.06, 5.99, 20.58], [6.12, 8.99, 20.58], [3.06, 0.0, 20.58], [4.59, 10.49, 22.08], [1.5, 7.49, 22.11], [1.56, 1.5, 22.11], [4.59, 4.5, 22.14], [3.06, 8.99, 23.64], [6.12, 0.0, 23.64], [3.06, 3.0, 23.64], [6.12, 5.99, 23.64], [1.53, 4.5, 25.14], [4.56, 1.5, 25.17], [4.62, 7.49, 25.17], [1.53, 10.49, 25.2], [0.13, 2.9, 26.61], [3.02, 6.03, 26.71], [6.08, 9.05, 26.69], [3.01, 0.0, 26.74], [4.6, 10.56, 28.32], [1.37, 7.53, 28.23], [1.69, 1.62, 28.34], [4.7, 4.43, 28.0], [3.4, 8.53, 29.47], [5.62, 0.75, 29.47], [3.61, 2.83, 29.76], [0.08, 5.76, 29.67], [2.34, 4.87, 31.05], [4.1, 6.64, 31.12], [4.43, 4.28, 54.66], [1.62, 4.23, 54.63], [1.55, 4.27, 51.87], [4.62, 4.26, 51.91], [4.58, 4.27, 48.77], [1.52, 4.27, 48.77], [1.52, 4.27, 45.8], [4.58, 4.27, 45.8], [4.58, 4.27, 42.84], [1.52, 4.27, 42.84], [1.52, 4.27, 39.88], [4.58, 4.27, 39.88], [4.54, 4.28, 36.83], [1.6, 4.26, 36.93], [1.62, 4.34, 33.97], [4.42, 4.27, 34.03], [4.43, 10.28, 54.66], [1.62, 10.23, 54.63], [1.55, 10.26, 51.87], [4.62, 10.26, 51.91], [4.58, 10.26, 48.77], [1.52, 10.26, 48.77], [1.52, 10.26, 45.8], [4.58, 10.26, 45.8], [4.58, 10.26, 42.84], [1.52, 10.26, 42.84], [1.52, 10.26, 39.88], [4.58, 10.26, 39.88], [4.56, 10.24, 36.76], [1.54, 10.27, 36.75], [1.66, 10.29, 33.98], [4.43, 10.27, 33.96], [1.37, 7.28, 54.66], [4.68, 7.23, 54.63], [4.61, 7.27, 51.87], [1.56, 7.26, 51.91], [1.52, 7.27, 48.77], [4.58, 7.27, 48.77], [4.58, 7.27, 45.8], [1.52, 7.27, 45.8], [1.52, 7.27, 42.84], [4.58, 7.27, 42.84], [4.58, 7.27, 39.88], [1.52, 7.27, 39.88], [1.58, 7.24, 36.82], [4.48, 7.25, 36.96], [4.5, 7.23, 34.0], [1.7, 7.22, 34.01], [1.37, 1.29, 54.66], [4.68, 1.24, 54.63], [4.61, 1.27, 51.87], [1.56, 1.26, 51.91], [1.52, 1.27, 48.77], [4.58, 1.27, 48.77], [4.58, 1.27, 45.8], [1.52, 1.27, 45.8], [1.52, 1.27, 42.84], [4.58, 1.27, 42.84], [4.58, 1.27, 39.88], [1.52, 1.27, 39.88], [1.54, 1.29, 36.76], [4.58, 1.25, 36.74], [4.45, 1.28, 33.95], [1.68, 1.24, 33.96]], "relaxed_positions_A": [[5.05, 0.55, 6.78], [0.71, 10.83, 6.9], [5.69, 2.39, 8.55], [3.65, 6.8, 8.76], [5.61, 8.91, 8.4], [2.97, 11.75, 8.36], [4.46, 10.51, 10.13], [1.38, 7.63, 9.79], [1.67, 1.54, 9.83], [4.61, 4.51, 9.78], [2.96, 8.92, 11.48], [0.07, 0.07, 11.38], [3.08, 3.05, 11.39], [0.05, 5.99, 11.36], [1.53, 4.5, 12.9], [4.56, 1.5, 12.93], [4.62, 7.49, 12.93], [1.53, 10.49, 12.96], [6.12, 3.0, 14.46], [3.06, 5.99, 14.46], [6.12, 8.99, 14.46], [3.06, 0.0, 14.46], [4.59, 10.49, 15.96], [1.5, 7.49, 15.99], [1.56, 1.5, 15.99], [4.59, 4.5, 16.02], [3.06, 8.99, 17.52], [6.12, 0.0, 17.52], [3.06, 3.0, 17.52], [6.12, 5.99, 17.52], [1.53, 4.5, 19.02], [4.56, 1.5, 19.05], [4.62, 7.49, 19.05], [1.53, 10.49, 19.08], [6.12, 3.0, 20.58], [3.06, 5.99, 20.58], [6.12, 8.99, 20.58], [3.06, 0.0, 20.58], [4.59, 10.49, 22.08], [1.5, 7.49, 22.11], [1.56, 1.5, 22.11], [4.59, 4.5, 22.14], [3.06, 8.99, 23.64], [6.12, 0.0, 23.64], [3.06, 3.0, 23.64], [6.12, 5.99, 23.64], [1.53, 4.5, 25.14], [4.56, 1.5, 25.17], [4.62, 7.49, 25.17], [1.53, 10.49, 25.2], [0.17, 2.86, 26.63], [3.02, 6.03, 26.73], [6.09, 9.06, 26.69], [3.02, -0.01, 26.74], [4.61, 10.55, 28.32], [1.39, 7.54, 28.22], [1.7, 1.58, 28.36], [4.73, 4.42, 27.96], [3.44, 8.51, 29.5], [5.59, 0.78, 29.51], [3.6, 2.86, 29.74], [0.1, 5.75, 29.64], [2.35, 4.88, 31.08], [4.14, 6.61, 31.12], [4.42, 4.26, 54.64], [1.61, 4.21, 54.61], [1.53, 4.25, 51.85], [4.6, 4.24, 51.89], [4.57, 4.25, 48.75], [1.5, 4.25, 48.75], [1.5, 4.25, 45.79], [4.57, 4.25, 45.79], [4.57, 4.25, 42.83], [1.5, 4.25, 42.83], [1.5, 4.25, 39.87], [4.57, 4.25, 39.87], [4.56, 4.27, 36.84], [1.52, 4.26, 36.89], [1.59, 4.31, 34.03], [4.41, 4.21, 34.03], [4.42, 10.26, 54.64], [1.61, 10.21, 54.61], [1.53, 10.24, 51.85], [4.6, 10.24, 51.89], [4.57, 10.24, 48.75], [1.5, 10.24, 48.75], [1.5, 10.24, 45.79], [4.57, 10.24, 45.79], [4.57, 10.24, 42.83], [1.5, 10.24, 42.83], [1.5, 10.24, 39.87], [4.57, 10.24, 39.87], [4.59, 10.25, 36.79], [1.49, 10.26, 36.74], [1.63, 10.29, 33.98], [4.44, 10.21, 33.95], [1.36, 7.26, 54.64], [4.67, 7.21, 54.61], [4.59, 7.25, 51.85], [1.54, 7.24, 51.89], [1.5, 7.25, 48.75], [4.57, 7.25, 48.75], [4.57, 7.25, 45.79], [1.5, 7.25, 45.79], [1.5, 7.25, 42.83], [4.57, 7.25, 42.83], [4.57, 7.25, 39.87], [1.5, 7.25, 39.87], [1.52, 7.24, 36.83], [4.54, 7.23, 36.92], [4.5, 7.31, 34.06], [1.64, 7.2, 34.01], [1.36, 1.27, 54.64], [4.67, 1.22, 54.61], [4.59, 1.25, 51.85], [1.54, 1.24, 51.89], [1.5, 1.25, 48.75], [4.57, 1.25, 48.75], [4.57, 1.25, 45.79], [1.5, 1.25, 45.79], [1.5, 1.25, 42.83], [4.57, 1.25, 42.83], [4.57, 1.25, 39.87], [1.5, 1.25, 39.87], [1.49, 1.27, 36.78], [4.59, 1.24, 36.74], [4.45, 1.32, 33.97], [1.64, 1.21, 33.95]], "largest_force_eV_per_A": 0.015}, "notes_on_the_results": {"warnings": ["CdSnAs₂'s bare levels, and so the dipole, are those of its partly filled plane, and may be far from a real surface's. So may the line-up, where the crystals hardly bond.", "Spin–orbit coupling may close or invert PbS's gap, so its edges may be out by a few tenths of an eV.", "The comparison with measurements had no search of the whole zone, and took every spin–orbit shift from r²SCAN, so it doesn't test how the edges of CdSnAs₂ and PbS are found here."], "why_null": "Values of bare_ionisation_energy_eV, bare_electron_affinity_eV, valence_offset_eV, conduction_offset_eV, interface_dipole_eV and alignment that aren't known to be sound are left out."}, "run_times": ["structure search with the learned potential PET-MAD and D3 (128 atoms): 226 s on 16 vCPUs (AMD EPYC).", "r²SCAN+rVV10 potentials and edges of a bulk crystal in our DFT code, 2 runs (2 to 8 atoms): 5 to 7 s each on 16 vCPUs (AMD EPYC).", "HSE06 band edges of a bulk crystal in our DFT code, 2 runs (2 to 8 atoms): 8 to 13 s each on 16 vCPUs (AMD EPYC).", "r²SCAN+rVV10 relaxation of a slab in our DFT code, 3 runs (64 to 128 atoms): 55 to 662 s each on 16 vCPUs (AMD EPYC, Intel Xeon).", "r²SCAN+rVV10 single point of a slab in our DFT code, 3 runs (64 to 128 atoms): 33 to 234 s each on 16 vCPUs (AMD EPYC, Intel Xeon).", "HSE06 band edges of CdSnAs₂, at listed points and over the zone, in our DFT code (8 atoms): 20 s on 16 vCPUs (Intel Xeon).", "HSE06 band edges of CdSnAs₂ over the zone, without and with spin–orbit coupling, each started from r²SCAN, in our DFT code (8 atoms): 168 s on 16 vCPUs (Intel Xeon).", "HSE06 band edges of PbS, at listed points and over the zone, in our DFT code (2 atoms): 9 s on 16 vCPUs (AMD EPYC).", "HSE06 band edges of PbS over the zone, without and with spin–orbit coupling, each started from r²SCAN, in our DFT code (2 atoms): 54 s on 16 vCPUs (Intel Xeon)."]}